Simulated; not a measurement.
{"material": "Pm-3m FeNi₃(110) on Pnma LaLuO₃(001)", "family": "metals on semiconductors and insulators", "design": {"substrate": "LaLuO3", "film": "FeNi3", "fit": 1}, "method": "One abrupt interface between two stoichiometric slabs in vacuum, at 0 K, with the film strained to the substrate. Each crystal was relaxed beforehand in r²SCAN+rVV10 in VASP. The learned potential PET-MAD ranked its faces and endings, and with D3 chose the arrangement, and but for a ferromagnet set the film's thinning and inner displacements and each slab's far face, which DFT holds as they are. r²SCAN+rVV10 in our DFT code (PAW, 480 eV, dipole correction) relaxed up to 6 Å on each side of the interface, and the same atoms of each slab alone, for up to three pairs of endings. The values are those of the pair with the highest work of separation less what its two cuts cost in the potential. Band edges are those of the unstrained bulk crystals in HSE06, plus any spin–orbit shift from r²SCAN in VASP, lined up by the atoms' potentials in each slab's middle, and followed to the interface along any field there.", "check_against_measurements": {"summary": "The barriers were compared with published measurements on 249 pairs, whatever face was measured and with a pair's two barriers related by its measured gap, and were 0.45 eV off for electrons and 0.53 for holes (root mean square), with the largest misses on wide gaps. Their differences between two substrates under one metal beat predicting none, though for electrons only narrowly without the gaps of over 5 eV, but those between two metals on one substrate didn't: they were 0.44 eV off against 0.38, though 70% of those measured at 0.2 eV or more had the right sign. The works were compared with those of 62 pairs, mostly from liquid drops on ceramics or glass and then raised by 28% (the median by which the solid metals' calculated surface energies exceed their liquids' measured surface tensions), and were 0.76 J/m² too high on average, most of all on nitrides, SiC and diamond, and their differences were worse than predicting none (1.04 against 0.54 J/m²). The dipole is unchecked. Where two metals' barriers were calculated to differ by 0.65 eV or more, the measured difference was typically a third of that, so a ranking of metals is the calculation's, and may not hold in real contacts. The 25 electron barriers that were calculated at 0.6 eV or less, with 1.5 eV or more for holes, were 0.5 eV too low on average. About a fifth of the library was added after this comparison: most of its magnets, ordered alloys and semimetals, every crystal of over 24 atoms, and those with Pr, Nd or a noble gas. Eleven electron barriers with those metals, seven of them Cr's, were then 0.77 eV off, or 0.43 without Cr on BN, which was 2.2 eV too low. Three more were stopped unfinished.", "properties": {"electron barrier": {"bar": "missed, with an error in a change of substrate of 0.63 eV, against a bar of 0.40 and 1.31 for predicting no change", "least_change_taken_as_resolved": "0.65 eV"}, "hole barrier": {"bar": "missed, with an error in a change of substrate of 0.80 eV, against a bar of 0.40 and 1.71 for predicting no change", "least_change_taken_as_resolved": "0.8 eV"}}, "failed": {"a barrier's change between two metals on one substrate": "an error of 0.44 eV, against a bar of 0.40 and 0.38 for predicting no change", "work of separation": "an error in a change of 1.04 J/m², against a bar of 0.45 and 0.54 for predicting no change"}}, "known_limit": "Against measurements of liquid metals on crystals with a gap, this method's works of separation did worse than predicting no change. They are those of ideal, clean faces, and can be many times the measured ones, above all on diamond, SiC and nitrides. Where our DFT code holds a lanthanide's 4f shell in the core, it uses pslibrary's PAW files with an added f projector. That projector was set by agreement with VASP, so a repeat in VASP isn't wholly independent. Where a line on other endings gives only their values, their warnings weren't printed. Such an ending may have a field, charge in its bands, next to no gap or rearranged atoms, as about half of those in a test of junctions did.", "warnings": ["The 4f electrons of Lu are held in the core, as for a trivalent atom.", "Nothing tests whether the two crystals would react, or whether this interface could be grown. Other faces, endings or oxygen contents can give very different values."], "substrate": {"formula": "LaLuO3", "space_group": "Pnma", "lattice_lengths_A": [5.956, 8.295, 5.778], "face": "(001)", "cells_in_the_ending": 1, "outer_planes_before_relaxing": "O₂, O at 0.5 Å, La₂Lu₂ at 1.1 Å, O at 1.8 Å", "hse06_gap_eV": 6.56, "spin_orbit_coupling_included": true, "bare_ionisation_energy_eV": 6.23, "bare_electron_affinity_eV": -0.33}, "film": {"formula": "FeNi3", "space_group": "Pm-3m", "lattice_lengths_A": [3.505, 3.505, 3.505], "face": "(110)", "cells_in_the_ending": 1, "outer_planes_before_relaxing": "Ni₂, FeNi at 1.2 Å, Ni₂ at 2.5 Å", "bare_work_function_eV": 4.58}, "fit": "3 cells of FeNi₃(110) on 1 of LaLuO₃(001), with [1-11] along [100], in 49.4 Å² and 130 atoms; the film is strained by −1.9% and −3.4% in the plane and +2.9% along its normal", "values": {"electron_barrier_eV": 3.01, "hole_barrier_eV": 3.54, "work_of_separation_J_per_m2": 2.13, "shortest_distance_across_A": 1.94, "interface_dipole_eV": 1.9}, "standard_errors": {}, "definitions": {"electron_barrier_eV": "The substrate's conduction edge less the Fermi level.", "hole_barrier_eV": "The Fermi level less the substrate's valence edge.", "work_of_separation_J_per_m2": "The energy to part the interface into two relaxed slabs, with the film still strained.", "shortest_distance_across_A": "The shortest distance between an atom of the substrate and one of the film.", "interface_dipole_eV": "How far joining raises the film's levels against the substrate's, from where a common vacuum level puts them."}, "search": ["the learned potential PET-MAD, with D3's dispersion, relaxed 32 placings of 2 pairs of endings, and has a work of separation of 2.15 J/m² for this one", "LaLuO₃ ends, before relaxing and in one cell of its face, in O₂, O at 0.5 Å, La₂Lu₂ at 1.1 Å, O at 1.8 Å", "FeNi₃ ends, before relaxing and in one cell of its face, in Ni₂, FeNi at 1.2 Å, Ni₂ at 2.5 Å", "the potential has no spin, and was given Cr in place of Fe", "in the search, ferromagnetic FeNi₃ kept its bulk's structure throughout"], "other_endings": ["in the same DFT with FeNi₃ ending in FeNi, Ni₂ at 1.2 Å, FeNi at 2.5 Å, which ranks 0.14 J/m² behind: electron barrier 2.90 eV, hole barrier 3.66 eV, dipole +1.59 eV and work of separation 1.99 J/m²"], "bonding": "shortest distance across 1.94 Å (Ni–O, the film's atom first); contacts within 1.17 times their covalent radii and 0.7 Å of both atoms' shortest: Ni–O 12.1 per nm² at 1.94–2.12 Å, Ni–Lu 4.0 per nm² at 3.01–3.56 Å, Ni–La 4.0 per nm² at 3.15–3.67 Å, Fe–La 2.0 per nm² at 3.66 Å", "structure": {"cell_A": [[5.956, 0.0, 0.0], [0.0, 8.295, 0.0], [0.0, 0.0, 46.08]], "symbols": "O O O La Lu Lu La O O O O O O La Lu Lu La O O O O O O La Lu Lu La O O O O O O La Lu Lu La O O O O O O La Lu Lu La O O O O O O La Lu Lu La O O O O O O La Lu Lu La O O O Fe Ni Ni Ni Fe Ni Ni Ni Fe Ni Ni Ni Fe Ni Ni Ni Fe Ni Ni Ni Fe Ni Ni Ni Fe Ni Ni Ni Fe Ni Ni Ni Fe Ni Ni Ni Fe Ni Ni Ni Fe Ni Ni Ni Fe Ni Ni Ni Fe Ni Ni Ni Fe Ni Ni Ni Fe Ni Ni Ni", "substrate_atoms": 70, "positions_from_the_learned_potential_A": [[2.16, 3.97, 7.06], [2.16, 0.17, 7.06], [0.39, 6.22, 7.45], [3.18, 2.07, 7.81], [0.2, 8.27, 7.93], [0.2, 4.17, 7.93], [2.84, 6.22, 7.64], [5.61, 2.07, 8.14], [4.22, 4.7, 8.99], [4.22, 7.74, 8.99], [1.04, 4.44, 9.81], [1.04, 7.99, 9.81], [2.7, 2.07, 10.07], [5.63, 6.22, 10.63], [3.0, 8.28, 10.73], [3.0, 4.16, 10.73], [0.31, 2.07, 10.86], [3.26, 6.22, 11.44], [4.75, 3.59, 11.91], [4.75, 0.56, 11.91], [1.8, 3.64, 12.51], [1.8, 0.51, 12.51], [0.28, 6.22, 12.97], [3.27, 2.07, 13.56], [0.0, 0.0, 13.64], [0.0, 4.15, 13.64], [2.69, 6.22, 13.72], [5.67, 2.07, 14.32], [4.15, 4.66, 14.78], [4.15, 7.78, 14.78], [1.18, 4.66, 15.4], [1.18, 7.78, 15.4], [2.7, 2.07, 15.86], [5.67, 6.22, 16.45], [2.98, 0.0, 16.53], [2.98, 4.15, 16.53], [0.29, 2.07, 16.61], [3.26, 6.22, 17.21], [4.78, 3.64, 17.66], [4.78, 0.51, 17.66], [1.8, 3.64, 18.29], [1.8, 0.51, 18.29], [0.28, 6.22, 18.75], [3.27, 2.07, 19.34], [0.0, 0.0, 19.42], [0.0, 4.15, 19.42], [2.69, 6.22, 19.5], [5.67, 2.07, 20.1], [4.15, 4.66, 20.55], [4.15, 7.78, 20.55], [1.19, 4.67, 21.16], [1.19, 7.76, 21.17], [2.7, 2.08, 21.64], [5.65, 6.2, 22.19], [2.97, 0.01, 22.31], [2.96, 4.13, 22.32], [0.27, 2.09, 22.43], [3.26, 6.23, 22.93], [4.81, 3.7, 23.43], [4.74, 0.57, 23.52], [1.69, 3.63, 24.05], [1.7, 0.52, 24.03], [0.27, 6.24, 24.47], [3.17, 2.04, 25.15], [5.93, 8.28, 25.27], [5.89, 4.22, 25.26], [2.67, 6.19, 25.18], [5.69, 2.1, 25.95], [3.79, 4.29, 25.96], [3.89, 7.98, 26.07], [0.8, 7.8, 39.02], [2.79, 6.42, 39.02], [2.79, 0.2, 37.75], [0.8, 1.58, 37.75], [4.77, 0.89, 36.47], [0.8, 7.8, 36.47], [0.8, 1.58, 35.2], [2.79, 0.2, 35.2], [0.8, 7.8, 33.92], [4.77, 0.89, 33.92], [2.79, 0.2, 32.65], [0.8, 1.58, 32.65], [4.77, 0.89, 31.37], [0.8, 7.8, 31.37], [0.8, 1.58, 30.1], [2.79, 0.2, 30.1], [0.8, 7.8, 28.82], [4.77, 0.89, 28.82], [2.79, 0.2, 27.55], [0.8, 1.58, 27.55], [2.79, 2.27, 39.02], [4.77, 0.89, 39.02], [4.77, 2.96, 37.75], [2.79, 4.34, 37.75], [0.8, 3.65, 36.47], [2.79, 2.27, 36.47], [2.79, 4.34, 35.2], [4.77, 2.96, 35.2], [2.79, 2.27, 33.92], [0.8, 3.65, 33.92], [4.77, 2.96, 32.65], [2.79, 4.34, 32.65], [0.8, 3.65, 31.37], [2.79, 2.27, 31.37], [2.79, 4.34, 30.1], [4.77, 2.96, 30.1], [2.79, 2.27, 28.82], [0.8, 3.65, 28.82], [4.77, 2.96, 27.55], [2.79, 4.34, 27.55], [4.77, 5.04, 39.02], [0.8, 3.65, 39.02], [0.8, 5.73, 37.75], [4.77, 7.11, 37.75], [2.79, 6.42, 36.47], [4.77, 5.04, 36.47], [4.77, 7.11, 35.2], [0.8, 5.73, 35.2], [4.77, 5.04, 33.92], [2.79, 6.42, 33.92], [0.8, 5.73, 32.65], [4.77, 7.11, 32.65], [2.79, 6.42, 31.37], [4.77, 5.04, 31.37], [4.77, 7.11, 30.1], [0.8, 5.73, 30.1], [4.77, 5.04, 28.82], [2.79, 6.42, 28.82], [0.8, 5.73, 27.55], [4.77, 7.11, 27.55]], "relaxed_positions_A": [[2.16, 3.97, 7.06], [2.16, 0.17, 7.06], [0.39, 6.22, 7.45], [3.18, 2.07, 7.81], [0.2, 8.27, 7.93], [0.2, 4.17, 7.93], [2.84, 6.22, 7.64], [5.61, 2.07, 8.14], [4.22, 4.7, 8.99], [4.22, 7.74, 8.99], [1.04, 4.44, 9.81], [1.04, 7.99, 9.81], [2.7, 2.07, 10.07], [5.63, 6.22, 10.63], [3.0, 8.28, 10.73], [3.0, 4.16, 10.73], [0.31, 2.07, 10.86], [3.26, 6.22, 11.44], [4.75, 3.59, 11.91], [4.75, 0.56, 11.91], [1.8, 3.64, 12.51], [1.8, 0.51, 12.51], [0.28, 6.22, 12.97], [3.27, 2.07, 13.56], [0.0, 0.0, 13.64], [0.0, 4.15, 13.64], [2.69, 6.22, 13.72], [5.67, 2.07, 14.32], [4.15, 4.66, 14.78], [4.15, 7.78, 14.78], [1.18, 4.66, 15.4], [1.18, 7.78, 15.4], [2.7, 2.07, 15.86], [5.67, 6.22, 16.45], [2.98, 0.0, 16.53], [2.98, 4.15, 16.53], [0.29, 2.07, 16.61], [3.26, 6.22, 17.21], [4.78, 3.64, 17.66], [4.78, 0.51, 17.66], [1.8, 3.64, 18.29], [1.8, 0.51, 18.29], [0.28, 6.22, 18.75], [3.27, 2.07, 19.34], [0.0, 0.0, 19.42], [0.0, 4.15, 19.42], [2.69, 6.22, 19.5], [5.67, 2.07, 20.1], [4.15, 4.66, 20.55], [4.15, 7.78, 20.55], [1.19, 4.65, 21.17], [1.19, 7.77, 21.17], [2.72, 2.07, 21.66], [5.68, 6.2, 22.22], [2.97, -0.0, 22.31], [2.98, 4.13, 22.3], [0.28, 2.08, 22.42], [3.25, 6.21, 22.92], [4.82, 3.71, 23.43], [4.77, 0.51, 23.49], [1.73, 3.64, 24.05], [1.7, 0.49, 24.03], [0.27, 6.22, 24.54], [3.19, 2.03, 25.14], [5.92, 8.27, 25.23], [5.92, 4.18, 25.23], [2.75, 6.15, 25.2], [5.68, 2.07, 25.88], [3.89, 4.22, 26.06], [3.91, 7.98, 26.06], [0.78, 7.83, 38.96], [2.76, 6.44, 38.96], [2.76, 0.22, 37.69], [0.78, 1.61, 37.69], [4.75, 0.91, 36.42], [0.78, 7.83, 36.42], [0.78, 1.61, 35.14], [2.76, 0.22, 35.14], [0.78, 7.83, 33.87], [4.75, 0.91, 33.87], [2.76, 0.22, 32.6], [0.77, 1.61, 32.6], [4.75, 0.92, 31.33], [0.78, 7.84, 31.34], [0.78, 1.61, 30.06], [2.75, 0.22, 30.07], [0.78, 7.86, 28.72], [4.74, 0.94, 28.88], [2.77, 0.18, 27.58], [0.76, 1.69, 27.54], [2.76, 2.3, 38.96], [4.75, 0.91, 38.96], [4.75, 2.99, 37.69], [2.76, 4.37, 37.69], [0.78, 3.68, 36.42], [2.76, 2.3, 36.42], [2.76, 4.37, 35.14], [4.75, 2.99, 35.14], [2.76, 2.3, 33.87], [0.78, 3.68, 33.87], [4.75, 2.99, 32.6], [2.76, 4.37, 32.61], [0.77, 3.68, 31.33], [2.76, 2.29, 31.35], [2.75, 4.36, 30.1], [4.73, 3.0, 30.06], [2.74, 2.26, 28.77], [0.77, 3.72, 28.84], [4.73, 2.97, 27.55], [2.7, 4.32, 27.59], [4.75, 5.06, 38.96], [0.78, 3.68, 38.96], [0.78, 5.75, 37.69], [4.75, 7.14, 37.69], [2.76, 6.44, 36.42], [4.75, 5.06, 36.42], [4.75, 7.14, 35.14], [0.78, 5.75, 35.14], [4.75, 5.06, 33.87], [2.76, 6.44, 33.87], [0.78, 5.75, 32.61], [4.75, 7.14, 32.61], [2.77, 6.45, 31.34], [4.75, 5.06, 31.35], [4.76, 7.13, 30.08], [0.78, 5.77, 30.12], [4.75, 5.08, 28.78], [2.76, 6.42, 28.86], [0.79, 5.78, 27.64], [4.73, 7.17, 27.64]], "largest_force_eV_per_A": 0.028}, "run_times": ["structure search with the learned potential PET-MAD and D3 (130 atoms): 247 s on 16 vCPUs (AMD EPYC).", "r²SCAN+rVV10 potentials and edges of a bulk crystal in our DFT code (20 atoms): 13 s on 16 vCPUs (AMD EPYC).", "HSE06 band edges of a bulk crystal in our DFT code (20 atoms): 108 s on 60 vCPUs (AMD EPYC).", "r²SCAN+rVV10 relaxation of a slab in our DFT code, 7 runs (70 to 130 atoms): 198 to 5,593 s each on 16 vCPUs (AMD EPYC).", "r²SCAN+rVV10 single point of a slab in our DFT code, 2 runs (130 atoms): 1,831 to 2,856 s each on 60 vCPUs (AMD EPYC).", "r²SCAN+rVV10 single point of a slab in our DFT code (70 atoms): 143 s on 16 vCPUs (AMD EPYC).", "r²SCAN+rVV10 relaxation of a slab in our DFT code, 2 runs (60 atoms): 109 to 136 s each on 16 vCPUs (AMD EPYC).", "r²SCAN+rVV10 single point of a slab in our DFT code, 2 runs (60 atoms): 89 to 123 s each on 16 vCPUs (AMD EPYC)."]}